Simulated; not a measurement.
{"formula": "La3Pt2Zn2Ge4", "space_group": "Immm", "property": "Bader charges", "method": {"name": "r²SCAN, with Bader's analysis of the density", "program": "our DFT code", "known_error": "In our tests on over 100 crystals, our DFT code's and VASP's mean charges of an element differed by 0.01 e in the median, and by about 0.3 e at most, in perchlorates, where our DFT code's match a calculation with all the electrons."}, "notes": ["Sites are numbered by element in the order of the structure's list, and are given only where an element's atoms differ by 0.05 e or more.", "A Bader charge is not an oxidation state: in a salt it's usually smaller, and in an alloy it also counts how the atoms share the space.", "Our own script averages the atoms' charges, and gives any maximum of the density on a bond between two like atoms of a non-metal or metalloid to those atoms.", "Electrons between the atoms, as in an electride, count as an atom's unless the density has a maximum there.", "The values leave out spin–orbit coupling."], "structure": {"cell": {"a": 4.222, "b": 4.342, "c": 25.732}, "sites": [["La", "2a", 0, 0, 0], ["La", "4j", 0.5, 0, 0.3555], ["Pt", "4j", 0.5, 0, 0.0953], ["Zn", "4i", 0, 0, 0.2499], ["Ge", "4i", 0, 0, 0.451], ["Ge", "4j", 0.5, 0, 0.1922]], "relaxed_in": "r²SCAN", "starting_structure": "a guess, made by putting other elements into another crystal's structure, and relaxing or resizing it with learned potentials"}, "values": {"mean_charges_e": {"La": 1.62, "Pt": -1.33, "Zn": 0.07, "Ge": -0.58}, "charges_of_unlike_sites_e": {"Ge1": -0.48, "Ge2": -0.69}, "mean_basin_volumes_Å3": {"La": 21.8, "Pt": 26.2, "Zn": 16.2, "Ge": 21.4}}, "ground_state": {"method": "r²SCAN", "program": "our DFT code", "energy_above_hull_meV_per_atom": 0, "magnetic_order": "none"}, "run_times": {"this_property": ["Our DFT code, r²SCAN single point with Bader charges (11 atoms, 400 k-points): 63 s on 4 vCPUs (AMD EPYC)."]}}